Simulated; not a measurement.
{"reaction": "Mo(CO)5 + Si(CH3)(OSiH3)3 → Mo(Si(OSiH3)3)(CH3)(CO)5", "site": "Si(CH3)(OSiH3)3 stands for a methyl. The surface is a low-k SiOCH.", "fragment": "Mo(CO)5 is a fragment of the precursor Mo(CO)6, and the cost of making it is left out.", "what": "Oxidative addition. It breaks Si–C, and makes Mo–Si and Mo–C.", "about": "In area-selective deposition, unwanted growth often starts at a few sites or flaws of the surface that should stay bare. This is one first reaction at such a site, of a precursor, a fragment of one, an inhibitor, a co-reactant or a by-product. The second reactant is a small molecule that stands for one site of a surface, and its other groups only cap the bonds that would go on into the solid. It's free in the gas, so it lacks the solid's stiffness, crowding and neighbouring sites, and a cap that bends round and binds can set a value or a trend. Each molecule is taken as a monomer, though some dimerise, as many of Al's do. The entropies and rates are those of two free molecules, so they don't give a chance of sticking to a surface. The reaction was listed by rule, so the same pair may react faster in another way, and its molecules may never have been made. A complex may be held by a cap, and needn't be the lowest. Formulas show which atoms were joined at the start, and no multiple bonds.", "method": {"program": "PySCF 2.15.1, in Gaussian basis sets with density fitting. Elements beyond Kr have scalar-relativistic core potentials, and lighter ones no relativity.", "search": "The learned potential OrbMol-v2 searched each molecule's shapes, conformers and spins. It sought the path from random guesses with the bonds half made, and by drawing the free molecules together, and followed each saddle down on both sides. Isomers of one complex are taken to interconvert freely.", "structures": "The lowest few forms of each molecule and the lowest path's saddles were relaxed in ωB97X-D3(BJ), in def2-TZVP with def2-SVP on C and H. So were that path's intermediates, and the reactants' complex and the deepest one where the potential binds them by over 34 kJ/mol, in one whole spin. That functional also gave the harmonic vibrations (by finite differences), the dipoles, the Mayer bond orders and the Hirshfeld charges, whose free atoms are spherical, spin-restricted Hartree–Fock ones.", "energies": "Single points on those structures in def2-TZVPD, with no counterpoise correction. ωB97M-V is the main method, and each molecule has the spin that is lowest in it. Open shells are unrestricted, and so is a singlet saddle, pair's complex or molecule with a partly filled d shell, where ωB97X-D3(BJ) finds that lower. Those states were tested for stability only in that functional, from which the others start. The d⁰ molecules of Cr, Ru and Os were tested too, unless a doubt says otherwise, but are taken as open shells only where all four functionals prefer that by 8 kJ/mol or more, since exact exchange favours it. Other singlet molecules are restricted and untested. r²SCAN has no exact exchange, and usually puts barriers too low. Spin–orbit coupling is left out, but for the levels of free O, OH and halogen atoms, which are from separate first-order PBE0 runs in our DFT code.", "thermal_terms": "Ideal gases at 1 bar, of rigid rotors with unscaled harmonic vibrations, each in one conformer. The entropy of modes under about 100 cm⁻¹ is damped by Grimme's formula. All the methods share these terms."}, "known_errors": ["Against measurements on small molecules, ωB97M-V missed three of our five marks. Its reaction enthalpies are off by 7 kJ/mol on average (8%) in 27 cases with no transition metal, which passed, and by 20 (24%) in 14 with one, which missed. Its 16 rates of abstraction are off threefold on average, which passed. Its 12 other rates are off twentyfold, and their changes between like cases by 106%, which missed. The worst are its only two of transition metals: Ti(NMe2)4 with NH3 is ten million times too slow, for no known reason, and Fe(CO)4 with H2, which changes spin, 20,000 times too fast. Its 20 activation energies are off by 7 kJ/mol (42%), which missed. In that order CCSD(T), which lacks that Ti case, is off by 6%, 16%, elevenfold, eightfold and 21%. Four more cases have no calculated rate. Nearly all the rates are of silanes and germanes, and none is of Mo, W, Ru, Rh or Ir, nor of an exchange between centres, a silylation, an addition to an oxo or a transfer of O.", "In 47 random cases with a rate, most of them small, a separate search from other random starts gave one over ten times higher in 1 (2%), by 300,000 times, and over ten times lower in 2.", "DFT refines only the potential's lowest saddle for a stage, unless that fails. ", "No site's model was checked against a measurement on a surface. So a small difference between two sites may be chance."], "molecules": {"Mo(CO)5": {"spin": "singlet", "charges_e": ["Mo +0.27"], "dipole_D": 2.78, "symmetry_number": 4}, "Si(CH3)(OSiH3)3": {"spin": "singlet", "reacting_bonds": ["Si–C 1.84 Å, order 1.22"], "charges_e": ["Si +0.57"], "dipole_D": 0.15, "symmetry_number": 3}, "Mo(Si(OSiH3)3)(CH3)(CO)5": {"spin": "singlet", "reacting_bonds": ["Mo–Si 2.55 Å, order 0.79", "Mo–C 2.30 Å, order 0.95"], "charges_e": ["Mo +0.23"], "dipole_D": 1.2, "symmetry_number": 1}}, "the_parted_bond_in_the_product": "Si–C 4.56 Å, order 0.00", "reaction_enthalpy_at_298_K_kJ_mol": {"ωB97M-V": 44.2, "PW6B95-D3(BJ)": 59.9, "PBE0-D3(BJ)": 56.3, "r²SCAN-D4": 61.7, "range": "17.5 kJ/mol, 32% of their mean size", "signs": "agree"}, "of_which_zero_point_kJ_mol": 2.5, "reaction_entropy_at_298_K_J_mol_K": -175.8, "ωB97M-V_reaction_free_energy_at_1_bar_kJ_mol": {"100 °C": 110.6, "200 °C": 129.1, "300 °C": 147.5, "400 °C": 165.7}, "paths": [{"whole_spin": "singlet", "tries": 200, "path": "The lowest found, which DFT didn't confirm whole, so it has no rate. A lower one may exist.", "stages": [{"no_saddle_in_DFT": "The potential has one between the reactants' complex and the product. Its run crashed, or ran out of time or memory."}], "lowest_complexes_found": [{"what": "the reactants' complex", "enthalpy_over_the_free_reactants_at_298_K_kJ_mol": {"ωB97M-V": -82.7, "PW6B95-D3(BJ)": -89.3, "PBE0-D3(BJ)": -83.5, "r²SCAN-D4": -79.7, "range": "9.6 kJ/mol, 11% of their mean size", "signs": "agree"}, "entropy_at_298_K_J_mol_K": -200.0, "parting": ["Si–C 1.84 Å, order 1.26"], "forming": ["Mo–Si 3.46 Å, order 0.00", "Mo–C 3.90 Å, order 0.00"], "other_bonds_between_the_two": ["Mo–O 2.36 Å, order 0.14"], "charge_on_the_first_reactants_atoms_e": -0.07}]}], "run_times": ["search over shapes, conformers and spins, with the learned potential OrbMol-v2, 2 runs (11 to 20 atoms): 72 to 109 s each on 4 vCPUs (AMD EPYC).", "ωB97X-D3(BJ) relaxations and vibrations, and single points in four functionals, in PySCF (11 atoms): 1,636 s on 8 vCPUs (AMD EPYC).", "ωB97X-D3(BJ) relaxations and vibrations, and single points in four functionals, in PySCF (20 atoms): 697 s on 16 vCPUs (AMD EPYC).", "search over shapes, conformers and spins, with the learned potential OrbMol-v2 (31 atoms): 254 s on 16 vCPUs (Intel Xeon).", "ωB97X-D3(BJ) relaxations and vibrations, and single points in four functionals, in PySCF (31 atoms): 18,135 s on 32 vCPUs (AMD EPYC).", "search for a reaction's path, with the learned potential OrbMol-v2, 2 runs (31 atoms): 1,350 to 1,468 s each on 16 vCPUs (Intel Xeon).", "a saddle search in PySCF, with no result as it passed its time limit: 60,004 s on 32 vCPUs (AMD EPYC).", "a saddle search in PySCF, with no result as it passed its time limit: 60,004 s on 60 vCPUs (Intel Xeon).", "ωB97X-D3(BJ) relaxation of a complex, its vibrations, and single points in four functionals, in PySCF (31 atoms): 14,167 s on 32 vCPUs (AMD EPYC)."]}